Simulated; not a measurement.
{"series": "Pt at the grain boundaries of Cu (fcc)", "what_changes": "the boundary", "about": "These values are gathered from the members' own records, and the series may have further members that aren't given here. A pair of members is compared in the methods that have both. The methods disagree on it if two put it in opposite orders, each by more than any stated margin, and it's otherwise too close to tell if one is within that margin. Signs are counted likewise. A percentage is null where the mean size is within the margin. Agreement between methods doesn't show that they're right.", "quantities": [{"quantity": "segregation energy, in eV: the guest's lowest form at the boundary less its lowest in the bulk, so negative where it's bound", "methods_and_checks": ["r²SCAN relaxations, from a learned potential's search, with the other methods as single points on those structures, scaled to their own lattices. They're at 0 K, with one guest in a small periodic cell. In our tests on 14 cases in metals, twice the area moved the lowest segregation energy by 0.04 eV on average (6% of the mean size, and at most 0.20 eV), and the change in the work of separation by 0.05 eV on average (5% of the mean size, and at most 0.39 eV). Harder searches on other potentials found a form over 0.05 eV lower, in the bulk or at the boundary, in none of 40 random cases, and on the faces in 1 of 40. This sort missed its lab check, of segregation energies in metals. Differences between guests' enthalpies in one metal were off by 0.43 eV, or 139% of their measured size. The median of three of our higher-energy boundaries stood for a polycrystal. Ours is the lowest site's energy at 0 K, while a measurement is made hot, and averages over many sites."], "members": [{"member": "Σ3 (111)[1-10] symmetric tilt boundary", "r²SCAN": 0.02, "PBEsol": 0.02, "RPBE": 0.01}, {"member": "Σ11 (113)[1-10] symmetric tilt boundary", "r²SCAN": -0.14, "PBEsol": -0.14, "RPBE": -0.09}, {"member": "Σ3 (112)[1-10] symmetric tilt boundary", "r²SCAN": -0.14, "PBEsol": -0.14, "RPBE": -0.08}, {"member": "Σ5 (310)[001] symmetric tilt boundary", "r²SCAN": -0.37, "PBEsol": -0.38, "RPBE": -0.2}, {"member": "Σ5 (210)[001] symmetric tilt boundary", "r²SCAN": -0.35, "PBEsol": -0.33, "RPBE": -0.21}], "agreement": {"margin": 0.05, "all methods": {"on_each_member's_sign": {"agree": 4, "disagree": 0, "too_close_to_tell": 1}, "on_each_pair's_order": {"agree": 8, "disagree": 0, "too_close_to_tell": 2}}, "PBEsol against r²SCAN": {"on_each_member's_sign": {"agree": 4, "disagree": 0, "too_close_to_tell": 1}, "on_each_pair's_order": {"agree": 8, "disagree": 0, "too_close_to_tell": 2}, "mean_difference": 0.002, "mean_absolute_difference_as_percent_of_the_mean_size": 2.9, "mean_absolute_difference_in_changes_between_members_as_percent_of_their_mean_size": 6.1}, "RPBE against r²SCAN": {"on_each_member's_sign": {"agree": 4, "disagree": 0, "too_close_to_tell": 1}, "on_each_pair's_order": {"agree": 8, "disagree": 0, "too_close_to_tell": 2}, "mean_difference": 0.082, "mean_absolute_difference_as_percent_of_the_mean_size": 42.2, "mean_absolute_difference_in_changes_between_members_as_percent_of_their_mean_size": 45.5}}}, {"quantity": "change in the ideal work of separation, in eV for each guest, when the boundary is parted into two free faces, with the guest in its lowest form on or just under either face", "methods_and_checks": ["r²SCAN relaxations, from a learned potential's search, with the other methods as single points on those structures, scaled to their own lattices. They're at 0 K, with one guest in a small periodic cell. In our tests on 14 cases in metals, twice the area moved the lowest segregation energy by 0.04 eV on average (6% of the mean size, and at most 0.20 eV), and the change in the work of separation by 0.05 eV on average (5% of the mean size, and at most 0.39 eV). Harder searches on other potentials found a form over 0.05 eV lower, in the bulk or at the boundary, in none of 40 random cases, and on the faces in 1 of 40. This sort passed its lab check, of the sign of a guest's effect on cohesion in metals. Most of those measurements are loose, and the size of the change is unchecked."], "members": [{"member": "Σ3 (111)[1-10] symmetric tilt boundary", "r²SCAN": -0.18, "PBEsol": -0.13, "RPBE": -0.11}, {"member": "Σ11 (113)[1-10] symmetric tilt boundary", "r²SCAN": 0.07, "PBEsol": 0.09, "RPBE": 0.09}, {"member": "Σ3 (112)[1-10] symmetric tilt boundary", "r²SCAN": -0.01, "PBEsol": 0.02, "RPBE": 0.01}, {"member": "Σ5 (310)[001] symmetric tilt boundary", "r²SCAN": 0.28, "PBEsol": 0.31, "RPBE": 0.16}, {"member": "Σ5 (210)[001] symmetric tilt boundary", "r²SCAN": 0.23, "PBEsol": 0.23, "RPBE": 0.15}], "agreement": {"margin": 0.05, "all methods": {"on_each_member's_sign": {"agree": 4, "disagree": 0, "too_close_to_tell": 1}, "on_each_pair's_order": {"agree": 9, "disagree": 0, "too_close_to_tell": 1}}, "PBEsol against r²SCAN": {"on_each_member's_sign": {"agree": 4, "disagree": 0, "too_close_to_tell": 1}, "on_each_pair's_order": {"agree": 9, "disagree": 0, "too_close_to_tell": 1}, "mean_difference": 0.026, "mean_absolute_difference_as_percent_of_the_mean_size": 16.9, "mean_absolute_difference_in_changes_between_members_as_percent_of_their_mean_size": 9.5}, "RPBE against r²SCAN": {"on_each_member's_sign": {"agree": 4, "disagree": 0, "too_close_to_tell": 1}, "on_each_pair's_order": {"agree": 9, "disagree": 0, "too_close_to_tell": 1}, "mean_difference": -0.018, "mean_absolute_difference_as_percent_of_the_mean_size": 40.3, "mean_absolute_difference_in_changes_between_members_as_percent_of_their_mean_size": 41.4}}}]}